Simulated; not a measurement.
{"title": "Ar dissolved in Ru, between its sites and at its vacancies", "series": ["Ar in elemental metals, at vacancies", "Ar in elemental metals, between the sites", "Light impurities in Ru, at vacancies", "Light impurities in Ru, between the sites"], "method": "Plane-wave PAW DFT in VASP 6.6.1, in a neutral periodic cell of the ideal crystal, of fixed size, with no spin–orbit coupling. The supercells have no spin, though PBEsol tested the guest's main structures for a moment. The learned potentials PET-OMat-S 1.0 and PET-MAD-S 1.6 proposed structures and shaped the optimiser's steps, and give none of the values. r²SCAN relaxed them with quicker settings: a coarse 3×3×2 k-mesh, a smearing of 0.2 eV, a cutoff of 400 eV, and softer PAW datasets, some with fewer semicore shells. Those also gave the guest's force constants, by central differences with the host held still. Its final energies are single points at 500 eV, with the recommended or harder datasets, on a 6×6×5 mesh in the coarse mesh's density (Harris's energy), extrapolated from a smearing of 0.1 eV to none. For those each structure was given any symmetry that it had within 0.1 Å, and stretched to those datasets' lattice, which was relaxed at 800 eV. r²SCAN+rVV10, PBEsol and RPBE gave single points at those structures on the coarse mesh, stretched to each one's own lattice (for r²SCAN+rVV10 only to first order, by the pressure), and take r²SCAN's correction for the mesh and its force constants. Each relaxed its own gases and elements.", "search": "Each potential relaxed the guest from starts all over the crystal and within 2.8 Å of each vacancy, and shook the lowest forms. r²SCAN screened the unlike low ones by single points, and relaxed the likeliest. A lower form can be missed, and the guest meets no other defect or guest. Twenty random cases were searched again, harder and from another seed but with the same potentials. They gave no lower interstitial, and one trap that was 0.04 eV lower. ", "definitions": "A solution energy is that of putting one guest atom in the crystal, in the lowest form found, and is positive where that costs energy. It's static unless it has the zero-point energies, of the guest and the gas alone. At a vacancy the guest may take the empty site or lie beside it, and the removed atom joins the host. A binding energy is that gained when an interstitial guest meets a vacancy that is already there. A solubility is the guests per host atom in equilibrium with 1 bar of each named gas, for an ideal gas and guests that don't meet. Above about −2 it only says how far the guest's activity must fall for the solution to be dilute, and any compound that the guest forms with the host would cap it. Values at a temperature count the guest's own harmonic vibrations and its equivalent places, but not the host's vibrations, expansion, melting or changes of phase, which can be worth a decade or two. A relaxation volume is the defect's swelling of the crystal at a fixed shape: the rise in the cell's pressure times its volume, over the bulk modulus for an even scaling of the perfect crystal. A free crystal's can differ much where the crystal is anisotropic or its atoms shift under pressure, and a small one even in sign. The strain energy is roughly what the even swelling would release, and hasn't been taken off.", "known_errors": "We found no sound measurement for this sort of guest and host, so these values are unchecked. In tests, a still finer mesh moved solution and binding energies by up to 0.07 eV (6%) in eight cases, harder datasets at 600 eV by up to 0.04 eV (1%) in six, and a self-consistent density moved five solution energies by up to 0.03 eV (1%). Seventeen metals' vacancies were within 3% of a second program's. The fine mesh's own correction can be 0.6 eV (20 to 60%), so the other methods, which borrow it, aren't wholly independent. The cell's size wasn't tested. Relaxation volumes come from the coarse mesh, and were up to 12% off for five interstitials, and probably about 20% for copper's vacancy, though one doubtful test gave 50%.", "doubts": ["Some of these results are doubtful; see the notes after them."], "host": {"name": "Ru", "structure": "hexagonal close-packed", "space_group": "P6_3/mmc (194)", "r²SCAN lattice constants, Å": [2.708, 2.708, 4.268], "r²SCAN bulk modulus, under a uniform stretch with no relaxation, GPa": 339, "supercell": "96 sites, about 11 Å or more from their images"}, "forms": {"as an interstitial": {"solution energy, eV": {"from Ar gas": {"static": {"r²SCAN": 14.09, "r²SCAN+rVV10": 14.06, "PBEsol": 13.77, "RPBE": 14.04}, "with zero-point energies": {"r²SCAN": 14.16, "r²SCAN+rVV10": 14.14, "PBEsol": 13.85, "RPBE": 14.12}}}, "agreement": "r²SCAN, r²SCAN+rVV10, PBEsol and RPBE put the static solution energy from Ar gas from 13.77 to 14.09 eV, a spread of 2% of r²SCAN's value.", "log₁₀ of the solubility in this form": {"under Ar": {"100 °C": {"r²SCAN": -198.0, "r²SCAN+rVV10": -197.7, "PBEsol": -193.7, "RPBE": -197.4}, "400 °C": {"r²SCAN": -113.0, "r²SCAN+rVV10": -112.8, "PBEsol": -110.6, "RPBE": -112.6}, "800 °C": {"r²SCAN": -73.5, "r²SCAN+rVV10": -73.4, "PBEsol": -72.1, "RPBE": -73.3}}}, "r²SCAN's lowest form": {"form": "The guest lies 1.49 Å from the nearest site, which is one of Ru.", "guest's nearest atoms' distances, Å": {"Ru": [2.08, 2.1, 2.1, 2.1]}, "guest's Bader charge, e": -0.27, "guest's Bader volume, Å³": 10.7, "quanta of the guest's vibrations, meV": [50, 50, 57], "relaxation volume, Å³": 23.3, "strain energy of the fixed cell, eV": 0.44, "atoms around the guest (x y z from it, Å)": "Ru 0.00 0.00 -2.08; Ru 1.68 -0.97 0.82; Ru -1.68 -0.97 0.82; Ru 0.00 1.93 0.82; Ru 0.00 0.00 2.80; Ru 2.72 -0.02 -1.53; Ru -2.72 -0.02 -1.53; Ru -1.35 2.36 -1.53; Ru 1.35 2.36 -1.53; Ru 1.37 -2.35 -1.53; Ru -1.37 -2.35 -1.53; Ru 2.70 1.56 0.64; Ru -2.70 1.56 0.64; Ru 0.00 -3.12 0.64"}}, "at a vacancy": {"lone vacancy's formation energy, eV": {"r²SCAN": 2.8, "r²SCAN+rVV10": 2.97, "PBEsol": 3.03, "RPBE": 2.64}, "solution energy, with the making of the vacancy, eV": {"from Ar gas": {"static": {"r²SCAN": 8.88, "r²SCAN+rVV10": 8.8, "PBEsol": 8.63, "RPBE": 8.92}, "with zero-point energies": {"r²SCAN": 8.9, "r²SCAN+rVV10": 8.83, "PBEsol": 8.65, "RPBE": 8.95}}}, "binding energy, eV": {"static": {"r²SCAN": 8.01, "r²SCAN+rVV10": 8.23, "PBEsol": 8.18, "RPBE": 7.76}, "with zero-point energies": {"r²SCAN": 8.06, "r²SCAN+rVV10": 8.28, "PBEsol": 8.23, "RPBE": 7.81}}, "agreement": "r²SCAN, r²SCAN+rVV10, PBEsol and RPBE put the static binding energy from 7.76 to 8.23 eV, a spread of 6% of r²SCAN's value.", "log₁₀ of the vacancies per host atom that would trap half of the guests": {"100 °C": {"r²SCAN": -109.5, "r²SCAN+rVV10": -112.4, "PBEsol": -111.8, "RPBE": -106.1}, "400 °C": {"r²SCAN": -61.2, "r²SCAN+rVV10": -62.8, "PBEsol": -62.4, "RPBE": -59.3}, "800 °C": {"r²SCAN": -38.8, "r²SCAN+rVV10": -39.8, "PBEsol": -39.6, "RPBE": -37.6}}, "log₁₀ of the solubility in this form, with vacancies in equilibrium": {"under Ar": {"100 °C": {"r²SCAN": -126.3, "r²SCAN+rVV10": -125.3, "PBEsol": -122.9, "RPBE": -127.0}, "400 °C": {"r²SCAN": -72.7, "r²SCAN+rVV10": -72.2, "PBEsol": -70.9, "RPBE": -73.1}, "800 °C": {"r²SCAN": -47.9, "r²SCAN+rVV10": -47.5, "PBEsol": -46.7, "RPBE": -48.1}}}, "in r²SCAN": {"form": "The guest is on a site of Ru, 0.0 Å from its centre.", "guest's nearest atoms' distances, Å": {"Ru": [2.73, 2.73, 2.73, 2.73, 2.73, 2.73, 2.8, 2.8, 2.8, 2.8, 2.8, 2.8]}, "guest's Bader charge, e": -0.16, "guest's Bader volume, Å³": 13.2, "quanta of the guest's vibrations, meV": [16, 18, 18], "relaxation volume, Å³": 7.1, "strain energy of the fixed cell, eV": 0.04, "atoms around the guest (x y z from it, Å)": "Ru 1.39 -0.80 2.20; Ru -1.39 -0.80 2.20; Ru 0.00 1.60 2.20; Ru 1.39 -0.80 -2.20; Ru -1.39 -0.80 -2.20; Ru 0.00 1.60 -2.20; Ru 2.80 0.00 0.00; Ru -2.80 0.00 0.00; Ru -1.40 2.43 0.00; Ru 1.40 2.43 0.00; Ru 1.40 -2.42 0.00; Ru -1.40 -2.42 0.00"}}}, "notes_on_the_results": {"doubts": ["The fixed cell holds 0.44 eV of strain with the lowest interstitial, and in a larger one its energy would probably be lower by half of that or more."]}, "run_times": ["a perfect crystal, relaxed in r²SCAN in VASP, 3 runs (2 atoms): 57 to 216 s each on 32 vCPUs (AMD EPYC, Intel Xeon).", "a perfect crystal, relaxed in PBEsol in VASP, 2 runs (2 atoms): 61 to 92 s each on 32 vCPUs (AMD EPYC).", "a perfect crystal, relaxed in RPBE in VASP, 2 runs (2 atoms): 104 to 131 s each on 32 vCPUs (AMD EPYC).", "a perfect crystal, relaxed in r²SCAN+rVV10 in VASP, 2 runs (2 atoms): 146 to 169 s each on 32 vCPUs (AMD EPYC, Intel Xeon).", "a reference gas, relaxed in r²SCAN in VASP, with its vibrations (1 atoms): 55 s on 16 vCPUs (AMD EPYC).", "a reference gas, relaxed in PBEsol in VASP, with its vibrations (1 atoms): 25 s on 16 vCPUs (Intel Xeon).", "a reference gas, relaxed in RPBE in VASP, with its vibrations (1 atoms): 31 s on 16 vCPUs (AMD EPYC).", "a reference gas, relaxed in r²SCAN+rVV10 in VASP, with its vibrations (1 atoms): 80 s on 16 vCPUs (Intel Xeon).", "single points in r²SCAN and r²SCAN+rVV10 in VASP, with Bader charges by critic2, and r²SCAN's levels on the fine mesh, 7 runs (95 to 97 atoms): 4,371 to 11,775 s each on 32 vCPUs (AMD EPYC, Intel Xeon).", "a PBEsol single point in VASP, on the coarse mesh, 7 runs (95 to 97 atoms): 1,315 to 3,305 s each on 16 vCPUs (AMD EPYC, Intel Xeon).", "a RPBE single point in VASP, on the coarse mesh, 7 runs (95 to 97 atoms): 1,992 to 3,297 s each on 16 vCPUs (AMD EPYC, Intel Xeon).", "a search for forms and paths with the learned potential PET-OMat-S 1.0, which only proposes structures (97 atoms): 492 s on 8 vCPUs (AMD EPYC).", "a search for forms and paths with the learned potential PET-MAD-S 1.6, which only proposes structures (97 atoms): 947 s on 8 vCPUs (AMD EPYC).", "the choice of the next runs, with any further paths from the learned potential PET-OMat-S 1.0, 5 runs: 1 to 3 s each on 4 vCPUs (AMD EPYC, Intel Xeon).", "a r²SCAN single point in VASP, to screen a proposed structure, 7 runs (97 atoms): 906 to 2,421 s each on 16 vCPUs (AMD EPYC).", "a r²SCAN relaxation in VASP, with the guest's force constants, 2 runs (96 to 97 atoms): 3,061 to 4,560 s each on 32 vCPUs (AMD EPYC).", "a r²SCAN search for a saddle in VASP, with the guest's force constants and a descent to its ends, 3 runs (97 atoms): 4,412 to 8,544 s each on 32 vCPUs (AMD EPYC, Intel Xeon).", "a r²SCAN search for a saddle in VASP, from an elastic band, with the guest's force constants and a descent to its ends (97 atoms): 33,087 s on 32 vCPUs (AMD EPYC).", "PBEsol single points in VASP, with and without spin, 3 runs (96 to 97 atoms): 2,604 to 3,999 s each on 16 vCPUs (AMD EPYC).", "a search for single sites' forms with the learned potential PET-MAD-S 1.6, which only proposes structures (95 atoms): 190 s on 4 vCPUs (AMD EPYC).", "a search for single sites' forms with the learned potential PET-OMat-S 1.0, which only proposes structures (95 atoms): 109 s on 4 vCPUs (AMD EPYC).", "a r²SCAN relaxation in VASP (95 atoms): 1,667 s on 32 vCPUs (AMD EPYC).", "a search for the guest's forms at a vacancy with the learned potential PET-OMat-S 1.0, which only proposes structures (96 atoms): 83 s on 8 vCPUs (Intel Xeon).", "a search for the guest's forms at a vacancy with the learned potential PET-MAD-S 1.6, which only proposes structures (96 atoms): 146 s on 8 vCPUs (Intel Xeon)."]}